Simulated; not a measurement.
{"formula": "Fr3(B12H12)Br", "space_group": "R-3m", "property": "relaxed structure and formation energy", "method": {"name": "r²SCAN", "program": "dft", "known_error": "On compounds other than oxides and halides in our tests, it missed measured formation enthalpies by 0.06 eV per atom and volumes by 1.6% on average."}, "notes": ["A learned potential took the relaxation's first steps, and DFT finished it. No distortion of lower symmetry was looked for, except any that an order of spins or orbitals brings, so the crystal may be unstable against one.", "The values with spin–orbit coupling rest on a further run, with no atom moved. All the others leave it out.", "The hull is built from a list of measured and predicted phases of these elements, in the same method. Most of those were relaxed by a learned potential and then loosely by DFT, which in a few left the potential's cell as it was.", "The formation energy leaves out zero-point energy, which matters with so much hydrogen.", "A label such as B1 counts that element's sites, in the structure's order.", "Our list of phases has no other structure of this formula, so none was compared.", "Nearly all the compounds of Fr from which the hull is built are copies of like elements' compounds, so a missing competing phase is likelier than usual.", "Francium has no stable isotope, so this crystal is radioactive.", "The gap in r²SCAN is typically 20 to 30% too narrow, by our tests.", "With spin–orbit coupling a gap in r²SCAN is usually too narrow, so it needn't be nearer the real one than the gap without."], "structure": {"cell": {"a": 10.648, "c": 12.07}, "sites": [["Fr", "9d", 0.5, 0, 0.5], ["B", "18h", 0.0556, 0.9444, 0.3887], ["B", "18h", 0.0899, 0.9101, 0.5264], ["H", "18h", 0.0954, 0.9046, 0.3105], ["H", "18h", 0.1538, 0.8462, 0.5458], ["Br", "3a", 0, 0, 0]], "relaxed_in": "r²SCAN", "before_relaxation": {"source": "a guess, made by putting other elements into another crystal's structure, with its cell estimated from like compounds, by learned potentials and a fit to DFT's volumes", "space_group": "R-3m", "cell": {"a": 10.7, "c": 12.089}, "sites": [["Fr", "9d", 0.5, 0, 0.5], ["B", "18h", 0.0557, 0.9443, 0.3882], ["B", "18h", 0.0901, 0.9099, 0.5266], ["H", "18h", 0.0951, 0.9049, 0.309], ["H", "18h", 0.1541, 0.8459, 0.5462], ["Br", "3a", 0, 0, 0]]}}, "values": {"formation_energy_eV_per_atom": -0.532, "energy_above_hull_meV_per_atom": 0, "band_gap_eV": 5.03, "gap_is_direct": true, "least_direct_gap_eV": 5.03, "density_g_per_cm3": 3.74, "volume_Å3_per_atom": 14.11, "magnetic_order": "none", "formation_energy_with_spin_orbit_eV_per_atom": -0.532, "band_gap_with_spin_orbit_eV": 4.91, "least_direct_gap_with_spin_orbit_eV": 4.91, "dimensions_of_bonding": 3, "is_polar": false, "nearest_neighbours_Å": {"B–H": 1.2, "Fr–H": 3.19, "H–Br": 3.62}, "neighbours": {"Fr": "10 H (4 at 3.19, 4 at 3.25 and 2 at 3.48 Å) and 2 Br at 3.67 Å (Br–Fr–Br 180°)", "B1": "1 H at 1.20 Å and 5 B at 1.78 Å", "B2": "1 H at 1.20 Å and 5 B at 1.78 Å", "H1": "1 B at 1.20 Å and 2 Fr at 3.19 Å", "H2": "1 B at 1.20 Å and 3 Fr (2 at 3.25 and 1 at 3.48 Å)", "Br": "6 H at 3.62 Å and 6 Fr at 3.67 Å"}, "shortest_distances_of_other_pairs_Å": {"Fr–B": 3.81}, "lowest_mixture_of_other_formulas": [{"formula": "Fr2B12H12", "space_group": "Fm-3", "share_of_atoms": 0.929, "formation_energy_eV_per_atom": -0.415, "structure_is_by_analogy": true}, {"formula": "FrBr", "space_group": "Pm-3m", "share_of_atoms": 0.071, "formation_energy_eV_per_atom": -1.956, "structure_is_by_analogy": true}], "energy_above_that_mixture_meV_per_atom": -7}, "notes_on_the_results": {"notes": ["The formation energy is relative to bcc Fr (a calculated form, as the solid has never been made), α-rhombohedral B, H₂ molecules and solid Br₂.", "The relaxed crystal is itself among the listed phases, one built by analogy with a form of Cs₃B₁₂H₁₂Br.", "No moments survive from a start with parallel spins.", "The band gap is direct, at Γ. The valence bands are as high at the zone-boundary point k = (0.5, 0, 0.5), to within 0.01 eV. Here k is in the reciprocal axes of the conventional cell."]}, "run_times": {"relaxation_and_ground_state": ["The learned potential PET-MAD, first guess at the structure, which DFT may not use (28 atoms): 12 s on 4 vCPUs (Intel Xeon).", "r²SCAN single point, 3 runs (28 atoms): from 10 s (3×3×3 k-mesh) to 82 s (3×3×3 k-mesh, spin-polarised) on 4 vCPUs (Intel Xeon), summing to 1.9 min.", "r²SCAN relaxation (28 atoms, 3×3×3 k-mesh, 5 steps): 23 s on 16 vCPUs (Intel Xeon).", "r²SCAN single point with band energies (28 atoms, 3×3×3 k-mesh, bands at 23 k-points): 6 s on 16 vCPUs (Intel Xeon).", "r²SCAN single point with band energies (28 atoms, 3×3×3 k-mesh, bands at 8 k-points): 17 s on 4 vCPUs (Intel Xeon).", "r²SCAN+SOC single point with band energies, 2 runs (28 atoms, 3×3×3 k-mesh): 48 s (bands at 6 k-points) and 6.1 min (with a search for the band edges over many further k-points) on 16 vCPUs (Intel Xeon).", "Together these used 2.1 vCPU-hours."]}}